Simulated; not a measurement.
{"material": "Cmc2₁ Si₂N₂O(110) on R-3c CaCO₃(10-14)", "family": "junctions of semiconductors and insulators", "design": {"substrate": "CaCO3", "film": "Si2N2O", "fit": 1}, "method": "One abrupt interface between two stoichiometric slabs in vacuum, at 0 K, with the film strained to the substrate. Each crystal was relaxed beforehand in r²SCAN+rVV10 in VASP. The learned potential PET-MAD ranked its faces and endings, and with D3 chose the arrangement, and but for a ferromagnet set the film's thinning and inner displacements and each slab's far face, which DFT holds as they are. r²SCAN+rVV10 in our DFT code (PAW, 480 eV, dipole correction) relaxed up to 6 Å on each side of the interface, and the same atoms of each slab alone, for up to three pairs of endings. The values are those of the pair with the highest work of separation less what its two cuts cost in the potential. Band edges are those of the unstrained bulk crystals in HSE06, plus any spin–orbit shift from r²SCAN in VASP, lined up by the atoms' potentials in each slab's middle, and followed to the interface along any field there.", "check_against_measurements": {"summary": "The valence offsets were compared with published measurements on 103 pairs, whatever face was measured, and the conduction offsets on 40, many of them derived from measured gaps. They were 0.91 and 0.93 eV off (root mean square). Half of the valence offsets were within 0.38 eV, but 19 missed by over 1 eV, and the worst by 3.9 eV. Sorted afterwards, those with a face that is said to be made neutral by a partly filled plane, or with a warning of a field, did no better than predicting no change, and those with a gap of over 6 eV were about 1.2 eV off. The work and the dipole are unchecked. About a fifth of the library was added after this comparison: most of its magnets, ordered alloys and semimetals, every crystal of over 24 atoms, and those with Pr, Nd or a noble gas.", "properties": {"valence offset": {"bar": "missed, with a mean error in a change of 0.92 eV, against a bar of 0.35 and 1.76 for predicting no change", "least_change_taken_as_resolved": "0.95 eV"}, "conduction offset": {"bar": "missed, with a mean error in a change of 0.70 eV, against a bar of 0.35 and 1.42 for predicting no change", "least_change_taken_as_resolved": "0.95 eV"}}}, "known_limit": "Our DFT code often warns that a k-mesh, which is shifted off Γ, lacks the crystal's symmetry. For 107 bulk crystals with that warning, the HSE06 gaps were within 0.1 eV of VASP's. Its effect on the slabs is untested.", "warnings": ["Nothing tests whether the two crystals would react, or whether this interface could be grown. Other faces, endings or oxygen contents can give very different values."], "caution": "Some of these results are doubtful; see the notes after them.", "substrate": {"formula": "CaCO3", "space_group": "R-3c", "lattice_lengths_A": [5.006, 5.006, 16.782], "face": "(10-14)", "cells_in_the_ending": 1, "outer_planes_before_relaxing": "O₂, Ca₂C₂O₂ at 0.8 Å, O₂ at 1.6 Å", "hse06_gap_eV": 7.13, "spin_orbit_coupling_included": false, "bare_ionisation_energy_eV": 7.49, "bare_electron_affinity_eV": 0.36}, "film": {"formula": "Si2N2O", "space_group": "Cmc2_1", "lattice_lengths_A": [8.874, 5.489, 4.849], "face": "(110)", "cells_in_the_ending": 1, "outer_planes_before_relaxing": "SiN, O at 0.6 Å, N at 1.2 Å, Si₂ at 1.6 Å", "hse06_gap_eV": 6.65, "spin_orbit_coupling_included": false, "bare_ionisation_energy_eV": 7.98, "bare_electron_affinity_eV": 1.33}, "fit": "3 cells of Si₂N₂O(110) on 2 of CaCO₃(10-14), with [001] along [1-210], in 80.5 Å² and 240 atoms; the film is strained by +3.2% and +2.8% in the plane and −1.9% along its normal", "values": {"valence_offset_eV": 1.18, "conduction_offset_eV": 0.7, "work_of_separation_J_per_m2": 1.54, "shortest_distance_across_A": 1.72, "interface_dipole_eV": 1.68, "alignment": "staggered (type II), with the lower conduction edge in CaCO₃ and the higher valence edge in Si₂N₂O"}, "standard_errors": {}, "definitions": {"valence_offset_eV": "The film's valence edge less the substrate's.", "conduction_offset_eV": "The film's conduction edge less the substrate's.", "work_of_separation_J_per_m2": "The energy to part the interface into two relaxed slabs, with the film still strained.", "shortest_distance_across_A": "The shortest distance between an atom of the substrate and one of the film.", "interface_dipole_eV": "How far joining raises the film's levels against the substrate's, from where a common vacuum level puts them."}, "search": ["the learned potential PET-MAD, with D3's dispersion, relaxed 32 placings, and has a work of separation of 1.52 J/m² for this one", "CaCO₃ ends, before relaxing and in one cell of its face, in O₂, Ca₂C₂O₂ at 0.8 Å, O₂ at 1.6 Å", "Si₂N₂O ends, before relaxing and in one cell of its face, in SiN, O at 0.6 Å, N at 1.2 Å, Si₂ at 1.6 Å"], "other_endings": [], "bonding": "shortest distance across 1.72 Å (Si–O, the film's atom first); contacts within 1.17 times their covalent radii and 0.7 Å of both atoms' shortest: Si–O 3.7 per nm² at 1.72–1.78 Å, N–Ca 5.0 per nm² at 2.28–2.89 Å", "structure": {"cell_A": [[5.006, 0.0, 0.0], [0.0, 16.089, 0.0], [0.0, 0.0, 48.0]], "symbols": "O O Ca Ca C C O O O O O O Ca Ca C C O O O O O O Ca Ca C C O O O O O O Ca Ca C C O O O O O O Ca Ca C C O O O O O O Ca Ca C C O O O O O O Ca Ca C C O O O O O O Ca Ca C C O O O O O O Ca Ca C C O O O O O O Ca Ca C C O O O O O O Ca Ca C C O O O O O O Ca Ca C C O O O O N Si O N Si Si N O Si N N Si O N Si Si N O Si N N Si O N Si Si N O Si N N Si O N Si Si N O Si N N Si O N Si Si N O Si N N Si O N Si Si N O Si N N Si O N Si Si N O Si N N Si O N Si Si N O Si N N Si O N Si Si N O Si N N Si O N Si Si N O Si N N Si O N Si Si N O Si N N Si O N Si Si N O Si N", "substrate_atoms": 120, "positions_from_the_learned_potential_A": [[4.18, 1.81, 6.59], [0.81, 5.83, 6.6], [2.48, 4.45, 7.35], [2.52, 0.43, 7.35], [0.02, 6.56, 7.27], [4.97, 2.53, 7.27], [3.74, 6.44, 7.17], [1.25, 2.42, 7.17], [0.5, 7.47, 8.06], [4.49, 3.44, 8.07], [1.89, 4.85, 9.54], [3.11, 0.83, 9.54], [0.0, 7.7, 10.32], [5.0, 3.68, 10.32], [2.49, 1.65, 10.32], [2.51, 5.67, 10.32], [1.21, 1.68, 10.33], [3.79, 5.7, 10.33], [3.16, 2.43, 11.09], [1.84, 6.45, 11.09], [4.36, 7.95, 12.56], [0.65, 3.93, 12.56], [2.5, 2.72, 13.34], [2.5, 6.74, 13.34], [0.0, 4.73, 13.34], [0.0, 0.71, 13.34], [3.72, 4.73, 13.34], [1.29, 0.71, 13.34], [0.65, 5.53, 14.12], [4.36, 1.51, 14.12], [1.86, 3.02, 15.58], [3.15, 7.04, 15.58], [0.0, 5.84, 16.36], [0.0, 1.81, 16.36], [2.5, 7.85, 16.36], [2.5, 3.82, 16.36], [1.21, 7.85, 16.36], [3.79, 3.82, 16.36], [3.15, 0.61, 17.13], [1.86, 4.63, 17.13], [4.29, 6.23, 18.58], [0.59, 2.08, 18.59], [2.46, 0.89, 19.33], [2.43, 4.9, 19.34], [4.93, 2.89, 19.34], [0.04, 6.98, 19.3], [3.64, 2.9, 19.28], [1.32, 6.94, 19.14], [0.54, 3.68, 20.13], [4.55, 7.79, 20.17], [1.71, 1.23, 21.49], [3.6, 5.48, 21.33], [4.92, 3.85, 22.5], [4.95, 16.01, 22.3], [2.61, 5.58, 22.12], [2.5, 2.08, 22.06], [1.43, 5.72, 21.74], [3.78, 1.87, 22.05], [2.96, 5.58, 23.39], [2.06, 3.13, 22.6], [4.18, 9.86, 6.59], [0.81, 13.87, 6.6], [2.48, 12.49, 7.35], [2.52, 8.47, 7.35], [0.02, 14.6, 7.27], [4.97, 10.58, 7.27], [3.74, 14.49, 7.17], [1.25, 10.46, 7.17], [0.5, 15.52, 8.06], [4.49, 11.49, 8.07], [1.89, 12.9, 9.54], [3.11, 8.87, 9.54], [0.0, 15.75, 10.32], [5.0, 11.73, 10.32], [2.49, 9.69, 10.32], [2.51, 13.71, 10.32], [1.21, 9.72, 10.33], [3.79, 13.74, 10.33], [3.16, 10.47, 11.09], [1.84, 14.49, 11.09], [4.36, 15.99, 12.56], [0.65, 11.97, 12.56], [2.5, 10.76, 13.34], [2.5, 14.79, 13.34], [0.0, 12.77, 13.34], [0.0, 8.75, 13.34], [3.72, 12.77, 13.34], [1.29, 8.75, 13.34], [0.65, 13.58, 14.12], [4.36, 9.56, 14.12], [1.86, 11.06, 15.58], [3.15, 15.09, 15.58], [0.0, 13.88, 16.36], [0.0, 9.86, 16.36], [2.5, 15.89, 16.36], [2.5, 11.87, 16.36], [1.21, 15.89, 16.36], [3.79, 11.87, 16.36], [3.15, 8.65, 17.13], [1.86, 12.67, 17.13], [4.44, 13.97, 18.65], [0.67, 10.18, 18.67], [2.58, 8.86, 19.4], [2.5, 12.91, 19.39], [0.08, 10.9, 19.54], [0.0, 14.86, 19.38], [3.79, 10.94, 19.61], [1.29, 14.89, 19.47], [0.78, 11.6, 20.38], [4.3, 15.69, 20.04], [2.1, 8.78, 22.05], [3.39, 13.68, 22.03], [4.92, 11.91, 22.56], [0.12, 7.45, 22.48], [2.45, 14.3, 22.6], [2.93, 9.63, 22.48], [1.24, 13.93, 22.57], [4.17, 9.57, 22.28], [2.77, 15.46, 23.2], [2.52, 10.73, 23.15], [2.94, 6.69, 41.41], [4.44, 7.07, 40.97], [4.97, 8.58, 40.86], [0.44, 5.87, 40.33], [2.16, 6.13, 40.05], [4.63, 9.79, 39.78], [2.92, 4.64, 39.47], [2.26, 7.3, 38.87], [2.12, 8.86, 38.41], [0.42, 9.29, 38.33], [2.93, 8.99, 36.89], [4.62, 9.39, 36.8], [4.82, 5.56, 36.26], [0.41, 8.24, 35.76], [2.12, 8.49, 35.43], [4.62, 6.79, 35.21], [2.91, 7.04, 34.89], [2.32, 9.73, 34.38], [2.12, 5.9, 33.84], [0.42, 6.3, 33.75], [2.93, 6.01, 32.31], [4.62, 6.42, 32.23], [4.82, 7.95, 31.69], [0.41, 5.27, 31.18], [2.12, 5.53, 30.86], [4.62, 9.19, 30.63], [2.91, 9.44, 30.31], [2.32, 6.76, 29.8], [2.11, 8.29, 29.27], [0.43, 8.69, 29.19], [2.93, 8.42, 27.75], [4.62, 8.8, 27.66], [4.83, 4.94, 27.04], [0.43, 7.66, 26.62], [2.13, 7.91, 26.31], [4.67, 6.2, 25.99], [2.96, 6.49, 25.79], [2.34, 9.1, 25.19], [2.06, 5.38, 24.83], [0.48, 5.83, 24.53], [2.94, 12.05, 41.41], [4.44, 12.43, 40.97], [4.97, 13.94, 40.86], [0.44, 11.24, 40.33], [2.16, 11.49, 40.05], [4.63, 15.16, 39.78], [2.92, 10.0, 39.47], [2.26, 12.66, 38.87], [2.12, 14.22, 38.41], [0.42, 14.66, 38.33], [2.93, 14.35, 36.89], [4.62, 14.75, 36.8], [4.82, 10.92, 36.26], [0.41, 13.6, 35.76], [2.12, 13.86, 35.43], [4.62, 12.15, 35.21], [2.91, 12.41, 34.89], [2.32, 15.09, 34.38], [2.12, 11.26, 33.84], [0.42, 11.67, 33.75], [2.93, 11.37, 32.31], [4.62, 11.78, 32.23], [4.82, 13.32, 31.69], [0.41, 10.64, 31.18], [2.12, 10.89, 30.86], [4.62, 14.55, 30.63], [2.91, 14.8, 30.31], [2.32, 12.12, 29.8], [2.11, 13.66, 29.28], [0.43, 14.09, 29.18], [2.94, 13.7, 27.78], [4.6, 14.18, 27.65], [4.77, 10.34, 27.17], [0.39, 12.99, 26.65], [2.09, 13.2, 26.36], [4.61, 11.54, 26.06], [2.9, 11.79, 25.72], [2.35, 14.46, 25.38], [1.98, 10.66, 24.8], [0.4, 11.09, 24.65], [2.94, 1.33, 41.41], [4.44, 1.71, 40.97], [4.97, 3.21, 40.86], [0.44, 0.51, 40.33], [2.16, 0.77, 40.05], [4.63, 4.43, 39.78], [2.92, 15.36, 39.47], [2.26, 1.94, 38.87], [2.12, 3.5, 38.41], [0.42, 3.93, 38.33], [2.93, 3.63, 36.89], [4.62, 4.03, 36.8], [4.82, 0.19, 36.26], [0.41, 2.88, 35.76], [2.12, 3.13, 35.43], [4.62, 1.43, 35.21], [2.91, 1.68, 34.89], [2.32, 4.37, 34.38], [2.12, 0.53, 33.84], [0.42, 0.94, 33.75], [2.93, 0.65, 32.31], [4.62, 1.06, 32.23], [4.82, 2.59, 31.69], [0.41, 16.0, 31.18], [2.12, 0.16, 30.86], [4.62, 3.82, 30.63], [2.91, 4.08, 30.31], [2.32, 1.4, 29.8], [2.13, 2.92, 29.23], [0.43, 3.34, 29.16], [2.96, 2.97, 27.7], [4.65, 3.41, 27.6], [4.74, 15.7, 27.07], [0.45, 2.27, 26.54], [2.15, 2.51, 26.22], [4.67, 0.8, 25.92], [2.97, 1.1, 25.55], [2.36, 3.83, 25.26], [2.07, 15.93, 24.76], [0.5, 0.31, 24.54]], "relaxed_positions_A": [[4.18, 1.81, 6.59], [0.81, 5.83, 6.6], [2.48, 4.45, 7.35], [2.52, 0.43, 7.35], [0.02, 6.56, 7.27], [4.97, 2.53, 7.27], [3.74, 6.44, 7.17], [1.25, 2.42, 7.17], [0.5, 7.47, 8.06], [4.49, 3.44, 8.07], [1.89, 4.85, 9.54], [3.11, 0.83, 9.54], [0.0, 7.7, 10.32], [5.0, 3.68, 10.32], [2.49, 1.65, 10.32], [2.51, 5.67, 10.32], [1.21, 1.68, 10.33], [3.79, 5.7, 10.33], [3.16, 2.43, 11.09], [1.84, 6.45, 11.09], [4.36, 7.95, 12.56], [0.65, 3.93, 12.56], [2.5, 2.72, 13.34], [2.5, 6.74, 13.34], [0.0, 4.73, 13.34], [0.0, 0.71, 13.34], [3.72, 4.73, 13.34], [1.29, 0.71, 13.34], [0.65, 5.53, 14.12], [4.36, 1.51, 14.12], [1.86, 3.02, 15.58], [3.15, 7.04, 15.58], [0.0, 5.84, 16.36], [0.0, 1.81, 16.36], [2.5, 7.85, 16.36], [2.5, 3.82, 16.36], [1.21, 7.85, 16.36], [3.79, 3.82, 16.36], [3.15, 0.61, 17.13], [1.86, 4.63, 17.13], [4.26, 6.25, 18.56], [0.57, 2.08, 18.57], [2.45, 0.9, 19.33], [2.43, 4.91, 19.34], [4.92, 2.9, 19.32], [0.03, 7.0, 19.27], [3.63, 2.9, 19.25], [1.3, 6.94, 19.09], [0.53, 3.71, 20.09], [4.56, 7.82, 20.13], [1.67, 1.27, 21.47], [3.61, 5.52, 21.3], [4.91, 3.86, 22.45], [4.94, 16.01, 22.28], [2.62, 5.61, 22.08], [2.5, 2.1, 22.01], [1.43, 5.73, 21.69], [3.77, 1.87, 21.99], [2.95, 5.6, 23.35], [2.08, 3.18, 22.53], [4.18, 9.86, 6.59], [0.81, 13.87, 6.6], [2.48, 12.49, 7.35], [2.52, 8.47, 7.35], [0.02, 14.6, 7.27], [4.97, 10.58, 7.27], [3.74, 14.49, 7.17], [1.25, 10.46, 7.17], [0.5, 15.52, 8.06], [4.49, 11.49, 8.07], [1.89, 12.9, 9.54], [3.11, 8.87, 9.54], [0.0, 15.75, 10.32], [5.0, 11.73, 10.32], [2.49, 9.69, 10.32], [2.51, 13.71, 10.32], [1.21, 9.72, 10.33], [3.79, 13.74, 10.33], [3.16, 10.47, 11.09], [1.84, 14.49, 11.09], [4.36, 15.99, 12.56], [0.65, 11.97, 12.56], [2.5, 10.76, 13.34], [2.5, 14.79, 13.34], [0.0, 12.77, 13.34], [0.0, 8.75, 13.34], [3.72, 12.77, 13.34], [1.29, 8.75, 13.34], [0.65, 13.58, 14.12], [4.36, 9.56, 14.12], [1.86, 11.06, 15.58], [3.15, 15.09, 15.58], [0.0, 13.88, 16.36], [0.0, 9.86, 16.36], [2.5, 15.89, 16.36], [2.5, 11.87, 16.36], [1.21, 15.89, 16.36], [3.79, 11.87, 16.36], [3.15, 8.65, 17.13], [1.86, 12.67, 17.13], [4.44, 13.96, 18.63], [0.66, 10.19, 18.65], [2.55, 8.86, 19.41], [2.5, 12.92, 19.41], [0.06, 10.91, 19.53], [-0.01, 14.87, 19.37], [3.78, 10.93, 19.58], [1.28, 14.9, 19.44], [0.76, 11.6, 20.36], [4.29, 15.7, 20.02], [2.09, 8.78, 22.0], [3.37, 13.68, 21.96], [4.89, 11.9, 22.54], [0.1, 7.43, 22.47], [2.43, 14.3, 22.54], [2.93, 9.63, 22.44], [1.22, 13.93, 22.5], [4.17, 9.55, 22.25], [2.75, 15.47, 23.14], [2.51, 10.73, 23.09], [2.95, 6.7, 41.37], [4.45, 7.08, 40.93], [4.98, 8.58, 40.83], [0.45, 5.88, 40.3], [2.17, 6.14, 40.02], [4.64, 9.8, 39.74], [2.93, 4.64, 39.44], [2.27, 7.31, 38.84], [2.13, 8.87, 38.38], [0.43, 9.3, 38.29], [2.94, 8.99, 36.85], [4.63, 9.4, 36.76], [4.83, 5.56, 36.23], [0.42, 8.25, 35.72], [2.13, 8.5, 35.4], [4.63, 6.8, 35.17], [2.92, 7.05, 34.85], [2.33, 9.74, 34.35], [2.13, 5.9, 33.8], [0.43, 6.31, 33.72], [2.94, 6.02, 32.28], [4.63, 6.43, 32.19], [4.83, 7.96, 31.65], [0.42, 5.28, 31.15], [2.13, 5.53, 30.82], [4.63, 9.19, 30.6], [2.92, 9.45, 30.27], [2.33, 6.77, 29.77], [2.12, 8.3, 29.24], [0.43, 8.7, 29.15], [2.93, 8.43, 27.71], [4.63, 8.81, 27.63], [4.83, 4.94, 27.0], [0.43, 7.67, 26.57], [2.14, 7.92, 26.27], [4.67, 6.2, 25.96], [2.96, 6.49, 25.75], [2.36, 9.1, 25.12], [2.06, 5.38, 24.8], [0.48, 5.82, 24.49], [2.95, 12.06, 41.37], [4.45, 12.44, 40.93], [4.98, 13.95, 40.83], [0.45, 11.24, 40.3], [2.17, 11.5, 40.02], [4.64, 15.16, 39.74], [2.93, 10.0, 39.44], [2.27, 12.67, 38.84], [2.13, 14.23, 38.38], [0.43, 14.66, 38.29], [2.94, 14.36, 36.85], [4.63, 14.76, 36.76], [4.83, 10.93, 36.23], [0.42, 13.61, 35.72], [2.13, 13.86, 35.4], [4.63, 12.16, 35.17], [2.92, 12.41, 34.85], [2.33, 15.1, 34.35], [2.13, 11.27, 33.8], [0.43, 11.67, 33.72], [2.94, 11.38, 32.28], [4.63, 11.79, 32.19], [4.83, 13.32, 31.65], [0.42, 10.64, 31.15], [2.13, 10.9, 30.82], [4.63, 14.55, 30.6], [2.92, 14.81, 30.27], [2.33, 12.13, 29.77], [2.12, 13.66, 29.25], [0.43, 14.09, 29.14], [2.94, 13.71, 27.74], [4.61, 14.18, 27.62], [4.78, 10.35, 27.13], [0.4, 13.01, 26.61], [2.1, 13.21, 26.32], [4.61, 11.55, 26.02], [2.91, 11.8, 25.67], [2.38, 14.46, 25.32], [1.99, 10.66, 24.76], [0.4, 11.09, 24.62], [2.95, 1.33, 41.37], [4.45, 1.71, 40.93], [4.98, 3.22, 40.83], [0.45, 0.52, 40.3], [2.17, 0.77, 40.02], [4.64, 4.44, 39.74], [2.93, 15.37, 39.44], [2.27, 1.94, 38.84], [2.13, 3.5, 38.38], [0.43, 3.94, 38.29], [2.94, 3.63, 36.85], [4.63, 4.03, 36.76], [4.83, 0.2, 36.23], [0.42, 2.88, 35.72], [2.13, 3.14, 35.4], [4.63, 1.43, 35.17], [2.92, 1.69, 34.85], [2.33, 4.37, 34.35], [2.13, 0.54, 33.8], [0.43, 0.95, 33.72], [2.94, 0.66, 32.28], [4.63, 1.06, 32.19], [4.83, 2.6, 31.65], [0.42, 16.0, 31.15], [2.13, 0.17, 30.82], [4.63, 3.83, 30.6], [2.92, 4.08, 30.27], [2.33, 1.4, 29.77], [2.14, 2.93, 29.2], [0.44, 3.35, 29.12], [2.97, 2.98, 27.67], [4.66, 3.41, 27.57], [4.74, 15.71, 27.05], [0.46, 2.27, 26.5], [2.17, 2.52, 26.18], [4.69, 0.8, 25.89], [2.99, 1.11, 25.5], [2.38, 3.83, 25.2], [2.08, 15.93, 24.72], [0.5, 0.3, 24.51]], "largest_force_eV_per_A": 0.185}, "notes_on_the_results": {"warnings": ["The interface has rearranged, moving an atom of O in CaCO₃ by 1.3 Å. The work includes that, and another search could end elsewhere."]}, "run_times": ["structure search with the learned potential PET-MAD and D3 (240 atoms): 1,008 s on 16 vCPUs (AMD EPYC).", "r²SCAN+rVV10 potentials and edges of a bulk crystal in our DFT code, 2 runs (10 atoms): 12 s each on 16 vCPUs (AMD EPYC, Intel Xeon).", "HSE06 band edges of a bulk crystal in our DFT code, 2 runs (10 atoms): 6 to 7 s each on 16 vCPUs (AMD EPYC).", "r²SCAN+rVV10 relaxation of a slab in our DFT code, 3 runs (120 to 240 atoms): 67 to 1,353 s each on 16 vCPUs (AMD EPYC).", "r²SCAN+rVV10 single point of a slab in our DFT code, 3 runs (120 to 240 atoms): 37 to 158 s each on 16 vCPUs (AMD EPYC)."]}